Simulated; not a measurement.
{"series": "Diffusion of Mo in place of Si, with one Si vacancy, along grain boundaries of CoSi2 (fluorite)", "what_changes": "the boundary", "about": "These values are gathered from the members' own records, and the series may have further members that aren't given here. A pair of members is compared in the methods that have both. The methods disagree on it if two put it in opposite orders, each by more than any stated margin, and it's otherwise too close to tell if one is within that margin. Signs are counted likewise. A percentage is null where the mean size is within the margin. Agreement between methods doesn't show that they're right.", "quantities": [{"quantity": "migration barrier in the easiest direction, in eV", "methods_and_checks": ["r²SCAN forms and saddles in the DFT code, from a learned potential's search, with the other methods as single points on those structures, scaled to their own lattices. They're at 0 K, with one defect in a small periodic cell. Each migration barrier counts from the lowest state in its own cell, so a boundary that binds the mover can have a higher one than the crystal and still carry more. A migration barrier leaves out the cost of forming the defect. Antisites weren't sought beside a guest, while one of the host's own defects stands for any small group that was found with that atom less or more. Too few measurements could be compared to pass or fail our migration barriers in conducting compounds. The mean error of r²SCAN was 1.56 eV for 3 loosely measured activation energies of guests in films of TiN (205% of their size, with all of ours too high). Such measurements disagree widely, and a film may have open gaps between its grains. "], "members": [{"member": "Σ11 (113)[1-10] symmetric tilt boundary", "note": "For Mo in place of Si, with one Si vacancy, at the boundary: the final single point at its highest point along [1-10] is magnetic, which lowers it by 0.20 eV in r²SCAN and 0.06 eV in RPBE, and it wasn't relaxed in that state. At the boundary a lone Si vacancy's lowest form has antisites in r²SCAN. Those weren't sought systematically beside the guest, so the pair may be only metastable, and its values don't compare with that vacancy's.", "r²SCAN": 2.84, "PBEsol": 2.74, "RPBE": 2.5}, {"member": "Σ5 (310)[001] symmetric tilt boundary", "note": "At the boundary its lowest form is Si on Co and an empty site of Si, which in r²SCAN is 0.11 eV under the lowest listed one with no antisite. For Mo in place of Si, with one Si vacancy, at the boundary: its lowest form has an atom on another element's site, and might come apart. Such forms weren't sought systematically, so other cells may have one that was missed. The relaxed hops of its routes don't pass that form, so its barriers assume equilibrium between the forms, and leaving it may take more. For Mo in place of Si, with one Si vacancy, at the boundary: its route along [001] passes a form with an atom on another element's site, and such routes weren't sought systematically. For Mo in place of Si, with one Si vacancy, at the boundary: the final single point at its lowest form is magnetic, which lowers it by 0.10 eV in r²SCAN, and it wasn't relaxed in that state. At the boundary a lone Si vacancy's lowest form has antisites in r²SCAN. Those weren't sought systematically beside the guest, so the pair may be only metastable, and its values don't compare with that vacancy's.", "r²SCAN": 2.25, "PBEsol": 2.1, "RPBE": 1.93}], "agreement": {"margin": 0.05, "all methods": {"on_each_member's_sign": {"agree": 2, "disagree": 0}, "on_each_pair's_order": {"agree": 1, "disagree": 0}}, "PBEsol against r²SCAN": {"on_each_member's_sign": {"agree": 2, "disagree": 0}, "on_each_pair's_order": {"agree": 1, "disagree": 0}, "mean_difference": -0.125, "mean_absolute_difference_as_percent_of_the_mean_size": 4.9, "mean_absolute_difference_in_changes_between_members_as_percent_of_their_mean_size": 8.5}, "RPBE against r²SCAN": {"on_each_member's_sign": {"agree": 2, "disagree": 0}, "on_each_pair's_order": {"agree": 1, "disagree": 0}, "mean_difference": -0.33, "mean_absolute_difference_as_percent_of_the_mean_size": 13.0, "mean_absolute_difference_in_changes_between_members_as_percent_of_their_mean_size": 3.4}}}, {"quantity": "segregation energy of the lowest state, in eV (negative where it's bound)", "methods_and_checks": ["r²SCAN forms and saddles in the DFT code, from a learned potential's search, with the other methods as single points on those structures, scaled to their own lattices. They're at 0 K, with one defect in a small periodic cell. Each migration barrier counts from the lowest state in its own cell, so a boundary that binds the mover can have a higher one than the crystal and still carry more. A migration barrier leaves out the cost of forming the defect. Antisites weren't sought beside a guest, while one of the host's own defects stands for any small group that was found with that atom less or more. Too few measurements could be compared to pass or fail our migration barriers in conducting compounds. The mean error of r²SCAN was 1.56 eV for 3 loosely measured activation energies of guests in films of TiN (205% of their size, with all of ours too high). Such measurements disagree widely, and a film may have open gaps between its grains. "], "members": [{"member": "Σ11 (113)[1-10] symmetric tilt boundary", "note": "For Mo in place of Si, with one Si vacancy, at the boundary: the final single point at its highest point along [1-10] is magnetic, which lowers it by 0.20 eV in r²SCAN and 0.06 eV in RPBE, and it wasn't relaxed in that state. At the boundary a lone Si vacancy's lowest form has antisites in r²SCAN. Those weren't sought systematically beside the guest, so the pair may be only metastable, and its values don't compare with that vacancy's.", "r²SCAN": -2.4, "PBEsol": -2.43, "RPBE": -1.97}, {"member": "Σ5 (310)[001] symmetric tilt boundary", "note": "At the boundary its lowest form is Si on Co and an empty site of Si, which in r²SCAN is 0.11 eV under the lowest listed one with no antisite. For Mo in place of Si, with one Si vacancy, at the boundary: its lowest form has an atom on another element's site, and might come apart. Such forms weren't sought systematically, so other cells may have one that was missed. The relaxed hops of its routes don't pass that form, so its barriers assume equilibrium between the forms, and leaving it may take more. For Mo in place of Si, with one Si vacancy, at the boundary: its route along [001] passes a form with an atom on another element's site, and such routes weren't sought systematically. For Mo in place of Si, with one Si vacancy, at the boundary: the final single point at its lowest form is magnetic, which lowers it by 0.10 eV in r²SCAN, and it wasn't relaxed in that state. At the boundary a lone Si vacancy's lowest form has antisites in r²SCAN. Those weren't sought systematically beside the guest, so the pair may be only metastable, and its values don't compare with that vacancy's.", "r²SCAN": -2.11, "PBEsol": -1.89, "RPBE": -1.59}], "agreement": {"margin": 0.05, "all methods": {"on_each_member's_sign": {"agree": 2, "disagree": 0}, "on_each_pair's_order": {"agree": 1, "disagree": 0}}, "PBEsol against r²SCAN": {"on_each_member's_sign": {"agree": 2, "disagree": 0}, "on_each_pair's_order": {"agree": 1, "disagree": 0}, "mean_difference": 0.095, "mean_absolute_difference_as_percent_of_the_mean_size": 5.5, "mean_absolute_difference_in_changes_between_members_as_percent_of_their_mean_size": 86.2}, "RPBE against r²SCAN": {"on_each_member's_sign": {"agree": 2, "disagree": 0}, "on_each_pair's_order": {"agree": 1, "disagree": 0}, "mean_difference": 0.475, "mean_absolute_difference_as_percent_of_the_mean_size": 21.1, "mean_absolute_difference_in_changes_between_members_as_percent_of_their_mean_size": 31.0}}}, {"quantity": "migration barrier in the easiest direction less the perfect crystal's, in eV", "methods_and_checks": ["r²SCAN forms and saddles in the DFT code, from a learned potential's search, with the other methods as single points on those structures, scaled to their own lattices. They're at 0 K, with one defect in a small periodic cell. Each migration barrier counts from the lowest state in its own cell, so a boundary that binds the mover can have a higher one than the crystal and still carry more. A migration barrier leaves out the cost of forming the defect. Antisites weren't sought beside a guest, while one of the host's own defects stands for any small group that was found with that atom less or more. Too few measurements could be compared to pass or fail our migration barriers in conducting compounds. The mean error of r²SCAN was 1.56 eV for 3 loosely measured activation energies of guests in films of TiN (205% of their size, with all of ours too high). Such measurements disagree widely, and a film may have open gaps between its grains. "], "members": [{"member": "Σ11 (113)[1-10] symmetric tilt boundary", "note": "For Mo in place of Si, with one Si vacancy, at the boundary: the final single point at its highest point along [1-10] is magnetic, which lowers it by 0.20 eV in r²SCAN and 0.06 eV in RPBE, and it wasn't relaxed in that state. At the boundary a lone Si vacancy's lowest form has antisites in r²SCAN. Those weren't sought systematically beside the guest, so the pair may be only metastable, and its values don't compare with that vacancy's.", "r²SCAN": 0.44, "PBEsol": 0.7, "RPBE": 0.41}, {"member": "Σ5 (310)[001] symmetric tilt boundary", "note": "At the boundary its lowest form is Si on Co and an empty site of Si, which in r²SCAN is 0.11 eV under the lowest listed one with no antisite. For Mo in place of Si, with one Si vacancy, at the boundary: its lowest form has an atom on another element's site, and might come apart. Such forms weren't sought systematically, so other cells may have one that was missed. The relaxed hops of its routes don't pass that form, so its barriers assume equilibrium between the forms, and leaving it may take more. For Mo in place of Si, with one Si vacancy, at the boundary: its route along [001] passes a form with an atom on another element's site, and such routes weren't sought systematically. For Mo in place of Si, with one Si vacancy, at the boundary: the final single point at its lowest form is magnetic, which lowers it by 0.10 eV in r²SCAN, and it wasn't relaxed in that state. At the boundary a lone Si vacancy's lowest form has antisites in r²SCAN. Those weren't sought systematically beside the guest, so the pair may be only metastable, and its values don't compare with that vacancy's.", "r²SCAN": -0.15, "PBEsol": 0.06, "RPBE": -0.16}], "agreement": {"margin": 0.05, "all methods": {"on_each_member's_sign": {"agree": 1, "disagree": 1}, "on_each_pair's_order": {"agree": 1, "disagree": 0}}, "PBEsol against r²SCAN": {"on_each_member's_sign": {"agree": 1, "disagree": 1}, "on_each_pair's_order": {"agree": 1, "disagree": 0}, "mean_difference": 0.235, "mean_absolute_difference_as_percent_of_the_mean_size": 79.7, "mean_absolute_difference_in_changes_between_members_as_percent_of_their_mean_size": 8.5}, "RPBE against r²SCAN": {"on_each_member's_sign": {"agree": 2, "disagree": 0}, "on_each_pair's_order": {"agree": 1, "disagree": 0}, "mean_difference": -0.02, "mean_absolute_difference_as_percent_of_the_mean_size": 6.8, "mean_absolute_difference_in_changes_between_members_as_percent_of_their_mean_size": 3.4}}}, {"quantity": "activation energy of that mover's dilute flux in the easiest direction less the perfect crystal's, in eV (with the segregation energy counted)", "methods_and_checks": ["r²SCAN forms and saddles in the DFT code, from a learned potential's search, with the other methods as single points on those structures, scaled to their own lattices. They're at 0 K, with one defect in a small periodic cell. Each migration barrier counts from the lowest state in its own cell, so a boundary that binds the mover can have a higher one than the crystal and still carry more. A migration barrier leaves out the cost of forming the defect. Antisites weren't sought beside a guest, while one of the host's own defects stands for any small group that was found with that atom less or more. Too few measurements could be compared to pass or fail our migration barriers in conducting compounds. The mean error of r²SCAN was 1.56 eV for 3 loosely measured activation energies of guests in films of TiN (205% of their size, with all of ours too high). Such measurements disagree widely, and a film may have open gaps between its grains. "], "members": [{"member": "Σ11 (113)[1-10] symmetric tilt boundary", "note": "For Mo in place of Si, with one Si vacancy, at the boundary: the final single point at its highest point along [1-10] is magnetic, which lowers it by 0.20 eV in r²SCAN and 0.06 eV in RPBE, and it wasn't relaxed in that state. At the boundary a lone Si vacancy's lowest form has antisites in r²SCAN. Those weren't sought systematically beside the guest, so the pair may be only metastable, and its values don't compare with that vacancy's.", "r²SCAN": -1.96, "PBEsol": -1.73, "RPBE": -1.56}, {"member": "Σ5 (310)[001] symmetric tilt boundary", "note": "At the boundary its lowest form is Si on Co and an empty site of Si, which in r²SCAN is 0.11 eV under the lowest listed one with no antisite. For Mo in place of Si, with one Si vacancy, at the boundary: its lowest form has an atom on another element's site, and might come apart. Such forms weren't sought systematically, so other cells may have one that was missed. The relaxed hops of its routes don't pass that form, so its barriers assume equilibrium between the forms, and leaving it may take more. For Mo in place of Si, with one Si vacancy, at the boundary: its route along [001] passes a form with an atom on another element's site, and such routes weren't sought systematically. For Mo in place of Si, with one Si vacancy, at the boundary: the final single point at its lowest form is magnetic, which lowers it by 0.10 eV in r²SCAN, and it wasn't relaxed in that state. At the boundary a lone Si vacancy's lowest form has antisites in r²SCAN. Those weren't sought systematically beside the guest, so the pair may be only metastable, and its values don't compare with that vacancy's.", "r²SCAN": -2.26, "PBEsol": -1.83, "RPBE": -1.75}], "agreement": {"margin": 0.05, "all methods": {"on_each_member's_sign": {"agree": 2, "disagree": 0}, "on_each_pair's_order": {"agree": 1, "disagree": 0}}, "PBEsol against r²SCAN": {"on_each_member's_sign": {"agree": 2, "disagree": 0}, "on_each_pair's_order": {"agree": 1, "disagree": 0}, "mean_difference": 0.33, "mean_absolute_difference_as_percent_of_the_mean_size": 15.6, "mean_absolute_difference_in_changes_between_members_as_percent_of_their_mean_size": 66.7}, "RPBE against r²SCAN": {"on_each_member's_sign": {"agree": 2, "disagree": 0}, "on_each_pair's_order": {"agree": 1, "disagree": 0}, "mean_difference": 0.455, "mean_absolute_difference_as_percent_of_the_mean_size": 21.6, "mean_absolute_difference_in_changes_between_members_as_percent_of_their_mean_size": 36.7}}}]}